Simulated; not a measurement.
{"title": "Ar dissolved in Ni₂Si, between its sites and at its vacancies", "series": ["Ar in silicides, at vacancies", "Ar in silicides, between the sites", "Light impurities in Ni₂Si, at Ni vacancies", "Light impurities in Ni₂Si, at Si vacancies", "Light impurities in Ni₂Si, between the sites"], "method": "Plane-wave PAW DFT in VASP 6.6.1, in a neutral periodic cell of the ideal crystal, of fixed size, with no spin–orbit coupling. The supercells have no spin, though PBEsol tested the guest's main structures for a moment. The learned potentials PET-OMat-S 1.0 and PET-MAD-S 1.6 proposed structures and shaped the optimiser's steps, and give none of the values. r²SCAN relaxed them with quicker settings: a coarse 2×2×2 k-mesh, a smearing of 0.2 eV, a cutoff of 400 eV, and softer PAW datasets, some with fewer semicore shells. Those also gave the guest's force constants, by central differences with the host held still. Its final energies are single points at 500 eV, with the recommended or harder datasets, on a 6×6×5 mesh in the coarse mesh's density (Harris's energy), extrapolated from a smearing of 0.1 eV to none. For those each structure was given any symmetry that it had within 0.1 Å, and stretched to those datasets' lattice, which was relaxed at 800 eV. r²SCAN+rVV10, PBEsol and RPBE gave single points at those structures on the coarse mesh, stretched to each one's own lattice (for r²SCAN+rVV10 only to first order, by the pressure), and take r²SCAN's correction for the mesh and its force constants. Each relaxed its own gases and elements.", "search": "Each potential relaxed the guest from starts all over the crystal and within 2.8 Å of each vacancy, and shook the lowest forms. Forms with a neighbour of another element in the vacancy, and the guest at that neighbour's site, were also sought. r²SCAN screened the unlike low ones by single points, and relaxed the likeliest. A lower form can be missed, and the guest meets no other defect or guest. Twenty random cases were searched again, harder and from another seed but with the same potentials. They gave no lower interstitial, and one trap that was 0.04 eV lower. ", "definitions": "A solution energy is that of putting one guest atom in the crystal, in the lowest form found, and is positive where that costs energy. It's static unless it has the zero-point energies, of the guest and the gas alone. At a vacancy the guest may take the empty site or lie beside it, and the removed atom joins its own pure element (face-centred cubic Ni; diamond-cubic Si), so those energies are lower in a crystal that is poor in that element, and the sites are not for one equilibrium. A binding energy is that gained when an interstitial guest meets a vacancy that is already there. A solubility is the guests per host atom in equilibrium with 1 bar of each named gas, for an ideal gas and guests that don't meet. Above about −2 it only says how far the guest's activity must fall for the solution to be dilute, and any compound that the guest forms with the host would cap it. Values at a temperature count the guest's own harmonic vibrations and its equivalent places, but not the host's vibrations, expansion, melting or changes of phase, which can be worth a decade or two. A relaxation volume is the defect's swelling of the crystal at a fixed shape: the rise in the cell's pressure times its volume, over the bulk modulus for an even scaling of the perfect crystal. A free crystal's can differ much where the crystal is anisotropic or its atoms shift under pressure, and a small one even in sign. The strain energy is roughly what the even swelling would release, and hasn't been taken off.", "known_errors": "We found no sound measurement for this sort of guest and host, so these values are unchecked. In tests, a still finer mesh moved solution and binding energies by up to 0.07 eV (6%) in eight cases, harder datasets at 600 eV by up to 0.04 eV (1%) in six, and a self-consistent density moved five solution energies by up to 0.03 eV (1%). Seventeen metals' vacancies were within 3% of a second program's. The fine mesh's own correction can be 0.6 eV (20 to 60%), so the other methods, which borrow it, aren't wholly independent. The cell's size wasn't tested. Relaxation volumes come from the coarse mesh, and were up to 12% off for five interstitials, and probably about 20% for copper's vacancy, though one doubtful test gave 50%.", "doubts": ["Some of these results are doubtful; see the notes after them."], "host": {"name": "Ni₂Si", "structure": "Co₂Si type", "space_group": "Pnma (62)", "r²SCAN lattice constants, Å": [4.942, 3.697, 7.008], "r²SCAN bulk modulus, under a uniform stretch with no relaxation, GPa": 226, "supercell": "96 sites, about 10 Å or more from their images", "formation energy, eV per atom": {"r²SCAN": -0.54, "r²SCAN+rVV10": -0.55, "PBEsol": -0.63, "RPBE": -0.52}, "r²SCAN mean Bader charges, e": {"Ni": -0.29, "Si": 0.57}}, "forms": {"as an interstitial": {"solution energy, eV": {"from Ar gas": {"static": {"r²SCAN": 11.15, "r²SCAN+rVV10": 11.17, "PBEsol": 10.84, "RPBE": 10.61}, "with zero-point energies": {"r²SCAN": 11.19, "r²SCAN+rVV10": 11.2, "PBEsol": 10.88, "RPBE": 10.65}}}, "agreement": "r²SCAN, r²SCAN+rVV10, PBEsol and RPBE put the static solution energy from Ar gas from 10.61 to 11.17 eV, a spread of 5% of r²SCAN's value.", "log₁₀ of the solubility in this form": {"under Ar": {"100 °C": {"r²SCAN": -157.7, "r²SCAN+rVV10": -157.8, "PBEsol": -153.9, "RPBE": -150.4}, "400 °C": {"r²SCAN": -90.4, "r²SCAN+rVV10": -90.5, "PBEsol": -88.4, "RPBE": -86.4}, "800 °C": {"r²SCAN": -59.2, "r²SCAN+rVV10": -59.2, "PBEsol": -57.9, "RPBE": -56.6}}}, "r²SCAN's lowest form": {"form": "The guest is on a site of Si, 0.45 Å from its centre. Site with no atom of its own within 0.7 Å: Ni (2.8 Å from the guest). An atom of Si (2.7 Å from the guest) lies off the sites, or shares one. An atom of Ni (3.4 Å from the guest) lies off the sites, or shares one.", "guest's nearest atoms' distances, Å": {"Ni": [2.29, 2.39, 2.46, 2.48, 2.63, 2.75, 2.76, 2.78, 2.95], "Si": [2.7]}, "guest's Bader charge, e": -0.18, "guest's Bader volume, Å³": 13.7, "quanta of the guest's vibrations, meV": [22, 24, 33], "relaxation volume, Å³": 30.9, "strain energy of the fixed cell, eV": 0.66, "atoms around the guest (x y z from it, Å)": "Ni -1.32 -1.84 -0.35; Ni 0.93 -1.60 1.52; Ni -0.31 0.48 -2.39; Ni 1.44 -1.61 -1.22; Ni -1.06 2.36 -0.47; Si 1.51 2.23 -0.12; Ni 2.66 0.34 0.59; Ni -0.76 0.31 2.63; Ni -2.69 0.36 0.59; Ni 0.42 2.38 1.69; Si -2.50 0.37 -1.69; Si -2.11 -1.47 1.85; Si 2.69 0.34 -1.77; Si 0.30 -3.33 0.13; Ni 1.43 2.15 -2.17; Si -1.93 2.18 1.77"}, "other low forms": [{"static energy over that form, eV": {"r²SCAN": 0.03, "r²SCAN+rVV10": 0.01, "PBEsol": -0.1, "RPBE": 0.03}, "in r²SCAN": {"form": "The guest is on a site of Si, 0.21 Å from its centre. Site with no atom of its own within 0.7 Å: Ni (3.5 Å from the guest). An atom of Si (2.9 Å from the guest) lies off the sites, or shares one. An atom of Ni (4.5 Å from the guest) lies off the sites, or shares one.", "guest's nearest atoms' distances, Å": {"Ni": [2.29, 2.42, 2.42, 2.6, 2.6, 2.68, 2.71, 2.71, 2.76, 2.82], "Si": [2.9]}, "guest's Bader charge, e": -0.18, "guest's Bader volume, Å³": 13.3, "quanta of the guest's vibrations, meV": [26, 27, 30], "relaxation volume, Å³": 28.8, "strain energy of the fixed cell, eV": 0.57, "atoms around the guest (x y z from it, Å)": "Ni 0.05 0.00 2.29; Ni 1.21 -2.04 0.50; Ni 1.21 2.04 0.50; Ni -0.79 1.97 -1.50; Ni -0.79 -1.97 -1.50; Ni 2.63 0.00 -0.50; Ni -1.41 -1.99 1.17; Ni -1.41 1.99 1.17; Ni 0.60 0.00 -2.69; Ni -2.80 0.00 -0.34; Si -1.79 0.00 -2.28; Si 2.40 0.00 1.81; Si -2.46 0.00 1.87; Si 1.91 -1.80 -1.78; Si 1.91 1.80 -1.78"}}]}, "at the Ni vacancy": {"site": "Ni has 2 kinds of site, and its lowest vacancy found is on the Wyckoff site 4c alone, and on another site 4c with the guest, so the binding energy includes that move.", "lone vacancy's formation energy, eV": {"r²SCAN": 1.18, "r²SCAN+rVV10": 1.23, "PBEsol": 1.28, "RPBE": 1.16}, "solution energy, with the making of the vacancy, eV": {"from Ar gas": {"static": {"r²SCAN": 9.24, "r²SCAN+rVV10": 9.16, "PBEsol": 8.74, "RPBE": 8.82}, "with zero-point energies": {"r²SCAN": 9.29, "r²SCAN+rVV10": 9.2, "PBEsol": 8.78, "RPBE": 8.86}}}, "binding energy, eV": {"static": {"r²SCAN": 3.09, "r²SCAN+rVV10": 3.24, "PBEsol": 3.38, "RPBE": 2.96}, "with zero-point energies": {"r²SCAN": 3.09, "r²SCAN+rVV10": 3.24, "PBEsol": 3.38, "RPBE": 2.96}}, "agreement": "r²SCAN, r²SCAN+rVV10, PBEsol and RPBE put the static binding energy from 2.96 to 3.38 eV, a spread of 14% of r²SCAN's value.", "log₁₀ of the vacancies per host atom that would trap half of the guests": {"100 °C": {"r²SCAN": -41.8, "r²SCAN+rVV10": -43.7, "PBEsol": -46.1, "RPBE": -40.0}, "400 °C": {"r²SCAN": -23.2, "r²SCAN+rVV10": -24.2, "PBEsol": -25.6, "RPBE": -22.2}, "800 °C": {"r²SCAN": -14.5, "r²SCAN+rVV10": -15.2, "PBEsol": -16.1, "RPBE": -13.9}}, "in r²SCAN": {"form": "The guest is on a site of Ni, 0.1 Å from its centre.", "guest's nearest atoms' distances, Å": {"Ni": [2.57, 2.57, 2.63, 2.64, 2.75, 2.76, 2.76, 2.82, 3.32, 3.32], "Si": [2.61, 2.61, 2.64, 2.73, 2.73, 3.31]}, "guest's Bader charge, e": -0.21, "guest's Bader volume, Å³": 13.3, "quanta of the guest's vibrations, meV": [24, 28, 29], "relaxation volume, Å³": 15.0, "strain energy of the fixed cell, eV": 0.16, "atoms around the guest (x y z from it, Å)": "Ni 1.46 1.87 -1.01; Ni 1.46 -1.87 -1.01; Si -1.59 -1.96 -0.66; Si -1.59 1.96 -0.66; Ni 2.52 0.00 0.74; Si 0.95 0.00 -2.46; Ni 0.66 0.00 2.56; Si 1.28 1.95 1.41; Si 1.28 -1.95 1.41; Ni -2.67 0.00 0.65; Ni -1.14 1.90 1.65; Ni -1.14 -1.90 1.65; Ni -2.14 0.00 -1.83; Si -1.66 0.00 2.86; Ni -0.53 -1.78 -2.76; Ni -0.53 1.78 -2.76"}}, "at the Si vacancy": {"lone vacancy's formation energy, eV": {"r²SCAN": 2.07, "r²SCAN+rVV10": 2.19, "PBEsol": 2.38, "RPBE": 1.83}, "solution energy, with the making of the vacancy, eV": {"from Ar gas": {"static": {"r²SCAN": 8.28, "r²SCAN+rVV10": 8.24, "PBEsol": 8.13, "RPBE": 8.05}, "with zero-point energies": {"r²SCAN": 8.32, "r²SCAN+rVV10": 8.28, "PBEsol": 8.17, "RPBE": 8.09}}}, "binding energy, eV": {"static": {"r²SCAN": 4.93, "r²SCAN+rVV10": 5.11, "PBEsol": 5.08, "RPBE": 4.39}, "with zero-point energies": {"r²SCAN": 4.94, "r²SCAN+rVV10": 5.12, "PBEsol": 5.09, "RPBE": 4.39}}, "agreement": "r²SCAN, r²SCAN+rVV10, PBEsol and RPBE put the static binding energy from 4.39 to 5.11 eV, a spread of 15% of r²SCAN's value.", "log₁₀ of the vacancies per host atom that would trap half of the guests": {"100 °C": {"r²SCAN": -66.8, "r²SCAN+rVV10": -69.2, "PBEsol": -69.2, "RPBE": -59.4}, "400 °C": {"r²SCAN": -37.0, "r²SCAN+rVV10": -38.4, "PBEsol": -38.5, "RPBE": -33.0}, "800 °C": {"r²SCAN": -23.3, "r²SCAN+rVV10": -24.1, "PBEsol": -24.2, "RPBE": -20.7}}, "in r²SCAN": {"form": "The guest is on a site of Si, 0.07 Å from its centre.", "guest's nearest atoms' distances, Å": {"Ni": [2.43, 2.43, 2.48, 2.54, 2.55, 2.55, 2.59, 2.7, 2.7, 2.82], "Si": [3.1, 3.15]}, "guest's Bader charge, e": -0.18, "guest's Bader volume, Å³": 13.5, "quanta of the guest's vibrations, meV": [24, 25, 27], "relaxation volume, Å³": 11.5, "strain energy of the fixed cell, eV": 0.09, "atoms around the guest (x y z from it, Å)": "Ni 0.58 2.00 1.25; Ni 0.58 -2.00 1.25; Ni -0.23 0.00 -2.47; Ni 2.52 0.00 0.30; Ni -1.39 -2.02 -0.73; Ni -1.39 2.02 -0.73; Ni -0.95 0.00 2.42; Ni 1.21 -1.97 -1.40; Ni 1.21 1.97 -1.40; Ni -2.80 0.00 0.34; Si 2.36 0.00 -2.00; Si -2.49 0.00 -1.93; Si -2.11 -1.84 1.55; Si -2.11 1.84 1.55; Ni 1.61 0.00 2.79"}}}, "notes_on_the_results": {"doubts": ["With the lowest interstitial the whole cell distorts (its far half by 0.11 Å), so its energy may depend much on the cell's size.", "The fixed cell holds 0.66 eV of strain with the lowest interstitial, and in a larger one its energy would probably be lower by half of that or more."]}, "run_times": ["a perfect crystal, relaxed in r²SCAN in VASP, 4 runs (1 to 12 atoms): 64 to 1,853 s each on 32 vCPUs (AMD EPYC, Intel Xeon).", "a perfect crystal, relaxed in PBEsol in VASP, 3 runs (1 to 12 atoms): 35 to 659 s each on 32 vCPUs (AMD EPYC, Intel Xeon).", "a perfect crystal, relaxed in RPBE in VASP, 3 runs (1 to 12 atoms): 33 to 1,436 s each on 32 vCPUs (AMD EPYC, Intel Xeon).", "a perfect crystal, relaxed in r²SCAN+rVV10 in VASP, 3 runs (1 to 12 atoms): 77 to 718 s each on 32 vCPUs (AMD EPYC, Intel Xeon).", "a reference gas, relaxed in r²SCAN in VASP, with its vibrations (1 atoms): 55 s on 16 vCPUs (AMD EPYC).", "a reference gas, relaxed in PBEsol in VASP, with its vibrations (1 atoms): 25 s on 16 vCPUs (Intel Xeon).", "a reference gas, relaxed in RPBE in VASP, with its vibrations (1 atoms): 31 s on 16 vCPUs (AMD EPYC).", "a reference gas, relaxed in r²SCAN+rVV10 in VASP, with its vibrations (1 atoms): 80 s on 16 vCPUs (Intel Xeon).", "single points in r²SCAN and r²SCAN+rVV10 in VASP, with Bader charges by critic2, and r²SCAN's levels on the fine mesh, 13 runs (95 to 97 atoms): 2,803 to 6,077 s each on 32 vCPUs (AMD EPYC, Intel Xeon).", "a PBEsol single point in VASP, on the coarse mesh, 13 runs (95 to 97 atoms): 372 to 961 s each on 16 vCPUs (AMD EPYC, Intel Xeon).", "a RPBE single point in VASP, on the coarse mesh, 13 runs (95 to 97 atoms): 431 to 912 s each on 16 vCPUs (AMD EPYC, Intel Xeon).", "a search for forms and paths with the learned potential PET-OMat-S 1.0, which only proposes structures (97 atoms): 856 s on 8 vCPUs (Intel Xeon).", "a search for forms and paths with the learned potential PET-MAD-S 1.6, which only proposes structures (97 atoms): 769 s on 8 vCPUs (Intel Xeon).", "the choice of the next runs, with any further paths from the learned potential PET-OMat-S 1.0, 22 runs: 2 to 195 s each on 4 vCPUs (AMD EPYC, Intel Xeon).", "a r²SCAN single point in VASP, to screen a proposed structure, 138 runs (95 to 97 atoms): 400 to 1,936 s each on 16 vCPUs (AMD EPYC, Intel Xeon).", "a r²SCAN relaxation in VASP, with the guest's force constants, 6 runs (96 to 97 atoms): 1,339 to 2,497 s each on 32 vCPUs (AMD EPYC, Intel Xeon).", "a r²SCAN search for a saddle in VASP, with the guest's force constants and a descent to its ends, 13 runs (97 atoms): 1,097 to 14,119 s each on 32 vCPUs (AMD EPYC, Intel Xeon).", "a r²SCAN search for a saddle in VASP, from an elastic band, with the guest's force constants and a descent to its ends, 3 runs (97 atoms): 4,621 to 5,952 s each on 32 vCPUs (AMD EPYC).", "PBEsol single points in VASP, with and without spin, 4 runs (96 to 97 atoms): 1,050 to 1,356 s each on 16 vCPUs (AMD EPYC, Intel Xeon).", "a search for single sites' forms with the learned potential PET-MAD-S 1.6, which only proposes structures, 2 runs (95 atoms): 333 to 685 s each on 4 vCPUs (AMD EPYC).", "a search for single sites' forms with the learned potential PET-OMat-S 1.0, which only proposes structures, 2 runs (95 atoms): 196 to 494 s each on 4 vCPUs (AMD EPYC).", "a r²SCAN relaxation in VASP, 4 runs (95 atoms): 581 to 1,068 s each on 32 vCPUs (AMD EPYC, Intel Xeon).", "a search for the guest's forms at a vacancy with the learned potential PET-OMat-S 1.0, which only proposes structures, 4 runs (96 atoms): 94 to 182 s each on 8 vCPUs (Intel Xeon).", "a search for the guest's forms at a vacancy with the learned potential PET-MAD-S 1.6, which only proposes structures, 2 runs (96 atoms): 165 to 247 s each on 8 vCPUs (Intel Xeon)."]}